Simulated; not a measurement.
{"material": "R-3m SrCN₂(01-12) on P4/nmm WO₃(001)", "family": "junctions of semiconductors and insulators", "design": {"substrate": "WO3", "film": "SrCN2", "fit": 1}, "method": "One abrupt interface between two stoichiometric slabs in vacuum, at 0 K, with the film strained to the substrate. Indices are on the axes of each space group's standard setting. Each crystal was relaxed beforehand in r²SCAN+rVV10 in VASP. The learned potential PET-MAD ranked its faces and endings, and with D3 chose the arrangement, and but for magnetic metals and some other magnets set the film's thinning and inner displacements and each slab's far face, which DFT holds as they are. r²SCAN+rVV10 in our DFT code (PAW, 480 eV, dipole correction) relaxed up to 6 Å on each side of the interface, and the same atoms of each slab alone, for up to three pairs of endings. The values are those of the pair with the highest work of separation less the cost of its two cuts, which is the potential's less what the bare slabs gain in DFT. Band edges are those of the unstrained bulk crystals in HSE06, plus any spin–orbit shift from r²SCAN in VASP, lined up by the atoms' potentials in each slab's middle, and followed to the interface along any field there.", "check_against_measurements": {"summary": "The valence offsets were compared with published measurements on 103 pairs, whatever face was measured, and the conduction offsets on 40, many of them derived from measured gaps. They were 0.91 and 0.93 eV off (root mean square). Half of the valence offsets were within 0.38 eV, but 19 missed by over 1 eV, and the worst by 3.9 eV. Sorted afterwards, those with a face that is said to be made neutral by a partly filled plane, or with a warning of a field, did no better than predicting no change, and those with a gap of over 6 eV were about 1.2 eV off. The work and the dipole are unchecked. About a fifth of the library was added after this comparison: most of its magnets, ordered alloys and semimetals, every crystal of over 24 atoms, and those with Pr, Nd or a noble gas.", "properties": {"valence offset": {"bar": "missed, with a mean error in a change of 0.92 eV, against a bar of 0.35 and 1.76 for predicting no change", "least_change_taken_as_resolved": "0.95 eV"}, "conduction offset": {"bar": "missed, with a mean error in a change of 0.70 eV, against a bar of 0.35 and 1.42 for predicting no change", "least_change_taken_as_resolved": "0.95 eV"}}}, "known_limit": "Our DFT code often warns that a k-mesh, which is shifted off Γ, lacks the crystal's symmetry. For 107 bulk crystals with that warning, the HSE06 gaps were within 0.1 eV of VASP's. Its effect on the slabs is untested.", "warnings": ["Nothing tests how far the two crystals would react in time, or whether this interface could be grown. Other faces, endings or oxygen contents can give very different values."], "caution": "Some of these results are doubtful; see the notes after them.", "substrate": {"formula": "WO3", "space_group": "P4/nmm", "lattice_lengths_A": [5.302, 5.302, 3.92], "face": "(001)", "cells_in_the_ending": 1, "outer_planes_before_relaxing": "O, WO₄ at 2.0 Å, W at 2.3 Å (the cut goes through a plane of O₂, and leaves it partly filled, with O)", "on_the_relaxed_bare_face": "each element's outermost atom lies at a depth of 0.0 Å for O and 1.7 Å for W", "hse06_gap_eV": 1.66, "r2scan_rvv10_gap_without_spin_orbit_coupling_eV": 0.94, "spin_orbit_coupling_included": true, "bare_ionisation_energy_eV": 8.55, "bare_electron_affinity_eV": 6.88}, "film": {"formula": "SrCN2", "space_group": "R-3m", "lattice_lengths_A": [3.952, 3.952, 15.122], "face": "(01-12)", "cells_in_the_ending": 1, "outer_planes_before_relaxing": "N, SrC at 0.5 Å, N at 1.0 Å", "on_the_relaxed_bare_face": "each element's outermost atom lies at a depth of 0.0 Å for N, 0.5 Å for C and 0.5 Å for Sr", "note": "The lattice lengths are the unstrained crystal's, and the bare levels the strained film's.", "hse06_gap_eV": 4.41, "r2scan_rvv10_gap_without_spin_orbit_coupling_eV": 3.46, "spin_orbit_coupling_included": true, "bare_ionisation_energy_eV": 5.29, "bare_electron_affinity_eV": 0.89}, "fit": "4 cells of SrCN₂(01-12) on 3 of WO₃(001), with [01-1-1] along [100], in 84.3 Å² and 240 atoms; the film is strained by +0.6% and −4.2% in the plane and +3.7% along its normal", "values": {"valence_offset_eV": 1.6, "conduction_offset_eV": 4.34, "work_of_separation_J_per_m2": 0.5, "shortest_distance_across_A": 2.46, "interface_dipole_eV": -1.65, "alignment": "staggered (type II), with the lower conduction edge in WO₃ and the higher valence edge in SrCN₂"}, "standard_errors": {"valence_offset_eV": 0.2, "conduction_offset_eV": 0.2, "interface_dipole_eV": 0.2}, "definitions": {"valence_offset_eV": "The film's valence edge less the substrate's.", "conduction_offset_eV": "The film's conduction edge less the substrate's.", "work_of_separation_J_per_m2": "The energy to part the interface into two relaxed slabs, with the film still strained.", "shortest_distance_across_A": "The shortest distance between an atom of the substrate and one of the film.", "interface_dipole_eV": "How far joining raises the film's levels against the substrate's, from where a common vacuum level puts them.", "standard_errors": "Rough allowances for tied endings, a field in a slab, charge in r²SCAN's bands or a semimetal's gap on the k-mesh. They aren't statistical, and leave out the method's own error."}, "search": ["the learned potential PET-MAD, with D3's dispersion, relaxed 32 placings, and has a work of separation of 0.60 J/m² for this one", "WO₃ ends, before relaxing and in one cell of its face, in O, WO₄ at 2.0 Å, W at 2.3 Å (the cut goes through a plane of O₂, and leaves it partly filled, with O)", "SrCN₂ ends, before relaxing and in one cell of its face, in N, SrC at 0.5 Å, N at 1.0 Å"], "other_endings": [], "bonding": "shortest distance across 2.46 Å (Sr–O, the film's atom first); contacts within 1.17 times their covalent radii and 0.7 Å of both atoms' shortest: Sr–O 4.7 per nm² at 2.46–2.95 Å", "structure": {"cell_A": [[5.302, 0.0, 0.0], [0.0, 15.907, 0.0], [0.0, 0.0, 56.0]], "symbols": "O W O O O O W O O W O O O O W O O W O O O O W O O W O O O O W O O W O O O O W O O W O O O O W O O W O O O O W O O W O O O O W O O W O O O O W O O W O O O O W O O W O O O O W O O W O O O O W O O W O O O O W O O W O O O O W O O W O O O O W O O W O O O O W O O W O O O O W O O W O O O O W O N Sr C N N Sr C N N Sr C N N Sr C N N Sr C N N Sr C N N Sr C N N Sr C N N Sr C N N Sr C N N Sr C N N Sr C N N Sr C N N Sr C N N Sr C N N Sr C N N Sr C N N Sr C N N Sr C N N Sr C N N Sr C N N Sr C N N Sr C N N Sr C N", "substrate_atoms": 144, "positions_from_the_learned_potential_A": [[5.3, 2.65, 6.8], [0.01, 2.65, 8.49], [3.95, 1.3, 8.77], [1.35, 1.3, 8.76], [1.35, 4.01, 8.75], [3.94, 4.0, 8.75], [2.66, 0.0, 9.18], [5.3, 2.66, 10.81], [2.65, 15.9, 10.9], [0.0, 2.65, 12.57], [3.98, 1.33, 12.82], [1.33, 1.33, 12.82], [1.33, 3.98, 12.82], [3.98, 3.98, 12.82], [2.65, 0.0, 13.08], [0.0, 2.65, 14.73], [2.65, 0.0, 14.83], [0.0, 2.65, 16.49], [3.98, 1.33, 16.74], [1.33, 1.33, 16.74], [1.33, 3.98, 16.74], [3.98, 3.98, 16.74], [2.65, 0.0, 17.0], [0.0, 2.65, 18.65], [2.65, 0.0, 18.75], [0.0, 2.65, 20.41], [3.98, 1.33, 20.66], [1.33, 1.33, 20.66], [1.33, 3.98, 20.66], [3.98, 3.98, 20.66], [2.65, 0.0, 20.92], [0.0, 2.65, 22.57], [2.65, 0.0, 22.67], [0.0, 2.65, 24.33], [3.98, 1.33, 24.58], [1.33, 1.33, 24.58], [1.33, 3.98, 24.58], [3.98, 3.98, 24.58], [2.65, 0.0, 24.9], [5.25, 2.65, 26.59], [2.67, 0.0, 26.66], [5.29, 2.66, 28.31], [4.0, 1.35, 28.73], [1.3, 1.35, 28.66], [1.3, 3.96, 28.64], [3.99, 3.96, 28.73], [2.63, 0.01, 28.91], [2.6, 0.03, 30.63], [5.3, 7.95, 6.8], [0.01, 7.96, 8.49], [3.95, 6.6, 8.77], [1.35, 6.6, 8.76], [1.35, 9.31, 8.75], [3.94, 9.3, 8.75], [2.66, 5.3, 9.18], [5.3, 7.96, 10.81], [2.65, 5.3, 10.9], [0.0, 7.95, 12.57], [3.98, 6.63, 12.82], [1.33, 6.63, 12.82], [1.33, 9.28, 12.82], [3.98, 9.28, 12.82], [2.65, 5.3, 13.08], [0.0, 7.95, 14.73], [2.65, 5.3, 14.83], [0.0, 7.95, 16.49], [3.98, 6.63, 16.74], [1.33, 6.63, 16.74], [1.33, 9.28, 16.74], [3.98, 9.28, 16.74], [2.65, 5.3, 17.0], [0.0, 7.95, 18.65], [2.65, 5.3, 18.75], [0.0, 7.95, 20.41], [3.98, 6.63, 20.66], [1.33, 6.63, 20.66], [1.33, 9.28, 20.66], [3.98, 9.28, 20.66], [2.65, 5.3, 20.92], [0.0, 7.95, 22.57], [2.65, 5.3, 22.67], [0.0, 7.95, 24.33], [3.98, 6.63, 24.58], [1.33, 6.63, 24.58], [1.33, 9.28, 24.58], [3.98, 9.28, 24.58], [2.65, 5.3, 24.9], [5.28, 7.98, 26.6], [2.67, 5.3, 26.66], [5.29, 7.96, 28.31], [4.0, 6.65, 28.72], [1.31, 6.66, 28.66], [1.3, 9.26, 28.74], [3.99, 9.26, 28.72], [2.63, 5.31, 28.91], [2.57, 5.29, 30.63], [5.3, 13.26, 6.8], [0.01, 13.26, 8.49], [3.95, 11.9, 8.77], [1.35, 11.9, 8.76], [1.35, 14.61, 8.75], [3.94, 14.6, 8.75], [2.66, 10.61, 9.18], [5.3, 13.26, 10.81], [2.65, 10.6, 10.9], [0.0, 13.26, 12.57], [3.98, 11.93, 12.82], [1.33, 11.93, 12.82], [1.33, 14.58, 12.82], [3.98, 14.58, 12.82], [2.65, 10.6, 13.08], [0.0, 13.26, 14.73], [2.65, 10.6, 14.83], [0.0, 13.26, 16.49], [3.98, 11.93, 16.74], [1.33, 11.93, 16.74], [1.33, 14.58, 16.74], [3.98, 14.58, 16.74], [2.65, 10.6, 17.0], [0.0, 13.26, 18.65], [2.65, 10.6, 18.75], [0.0, 13.26, 20.41], [3.98, 11.93, 20.66], [1.33, 11.93, 20.66], [1.33, 14.58, 20.66], [3.98, 14.58, 20.66], [2.65, 10.6, 20.92], [0.0, 13.26, 22.57], [2.65, 10.6, 22.67], [0.0, 13.26, 24.33], [3.98, 11.93, 24.58], [1.33, 11.93, 24.58], [1.33, 14.58, 24.58], [3.98, 14.58, 24.58], [2.65, 10.61, 24.9], [5.29, 13.22, 26.6], [2.65, 10.61, 26.66], [5.29, 13.26, 28.31], [3.99, 11.96, 28.75], [1.3, 11.96, 28.77], [1.3, 14.56, 28.66], [3.99, 14.56, 28.71], [2.64, 10.61, 28.96], [2.71, 10.57, 30.69], [1.42, 8.89, 49.2], [2.9, 6.9, 48.66], [0.32, 4.91, 48.68], [4.51, 4.91, 48.14], [2.56, 6.9, 46.13], [4.16, 4.91, 45.54], [1.5, 6.9, 45.51], [0.45, 6.9, 44.88], [3.73, 8.94, 42.96], [0.04, 6.86, 42.31], [2.69, 4.87, 42.31], [1.66, 4.77, 41.66], [5.08, 6.95, 39.73], [1.39, 4.87, 39.07], [4.05, 6.86, 39.07], [3.01, 6.76, 38.42], [0.94, 8.8, 36.52], [2.56, 6.83, 35.8], [5.22, 4.83, 35.88], [4.18, 4.83, 35.25], [2.15, 6.81, 33.28], [3.9, 4.86, 32.64], [1.07, 6.9, 32.69], [0.0, 7.0, 32.11], [1.42, 12.86, 49.2], [2.9, 10.87, 48.66], [0.32, 8.89, 48.68], [4.51, 8.89, 48.14], [2.56, 10.88, 46.13], [4.16, 8.89, 45.54], [1.5, 10.88, 45.51], [0.45, 10.87, 44.88], [3.73, 12.92, 42.96], [0.04, 10.83, 42.31], [2.69, 8.85, 42.31], [1.66, 8.75, 41.66], [5.08, 10.93, 39.73], [1.39, 8.85, 39.07], [4.05, 10.83, 39.07], [3.01, 10.73, 38.42], [0.93, 12.78, 36.53], [2.6, 10.79, 35.88], [5.21, 8.8, 35.85], [4.17, 8.8, 35.2], [2.06, 10.78, 33.47], [3.62, 8.87, 32.55], [0.97, 10.8, 32.9], [5.2, 10.81, 32.33], [1.42, 0.93, 49.2], [2.9, 14.85, 48.66], [0.32, 12.86, 48.68], [4.51, 12.86, 48.14], [2.56, 14.85, 46.13], [4.16, 12.87, 45.54], [1.5, 14.85, 45.51], [0.45, 14.85, 44.88], [3.73, 0.99, 42.96], [0.04, 14.81, 42.31], [2.69, 12.82, 42.31], [1.66, 12.72, 41.66], [5.08, 14.91, 39.73], [1.39, 12.82, 39.07], [4.05, 14.81, 39.07], [3.01, 14.71, 38.42], [0.97, 0.85, 36.52], [2.56, 14.75, 35.83], [5.2, 12.78, 35.85], [4.17, 12.78, 35.2], [2.12, 14.74, 33.34], [3.58, 12.7, 32.55], [1.04, 14.66, 32.75], [5.27, 14.57, 32.18], [1.42, 4.91, 49.2], [2.9, 2.92, 48.66], [0.32, 0.93, 48.68], [4.51, 0.93, 48.14], [2.56, 2.92, 46.13], [4.16, 0.93, 45.54], [1.5, 2.92, 45.51], [0.45, 2.92, 44.88], [3.73, 4.97, 42.96], [0.04, 2.88, 42.31], [2.69, 0.89, 42.31], [1.66, 0.79, 41.66], [5.08, 2.98, 39.73], [1.39, 0.89, 39.07], [4.05, 2.88, 39.07], [3.01, 2.78, 38.42], [0.97, 4.82, 36.52], [2.56, 2.83, 35.79], [5.22, 0.85, 35.88], [4.17, 0.84, 35.24], [2.25, 2.83, 33.2], [3.84, 0.78, 32.63], [1.16, 2.81, 32.61], [0.08, 2.79, 32.06]], "relaxed_positions_A": [[5.3, 2.65, 6.8], [0.01, 2.65, 8.49], [3.95, 1.3, 8.77], [1.35, 1.3, 8.76], [1.35, 4.01, 8.75], [3.94, 4.0, 8.75], [2.66, 0.0, 9.18], [5.3, 2.66, 10.81], [2.65, 15.9, 10.9], [0.0, 2.65, 12.57], [3.98, 1.33, 12.82], [1.33, 1.33, 12.82], [1.33, 3.98, 12.82], [3.98, 3.98, 12.82], [2.65, 0.0, 13.08], [0.0, 2.65, 14.73], [2.65, 0.0, 14.83], [0.0, 2.65, 16.49], [3.98, 1.33, 16.74], [1.33, 1.33, 16.74], [1.33, 3.98, 16.74], [3.98, 3.98, 16.74], [2.65, 0.0, 17.0], [0.0, 2.65, 18.65], [2.65, 0.0, 18.75], [0.0, 2.65, 20.41], [3.98, 1.33, 20.66], [1.33, 1.33, 20.66], [1.33, 3.98, 20.66], [3.98, 3.98, 20.66], [2.65, 0.0, 20.92], [0.0, 2.65, 22.57], [2.65, 0.0, 22.67], [0.0, 2.65, 24.33], [3.98, 1.33, 24.58], [1.33, 1.33, 24.58], [1.33, 3.98, 24.58], [3.98, 3.98, 24.58], [2.65, 0.0, 24.86], [5.28, 2.65, 26.51], [2.66, 0.0, 26.61], [5.3, 2.65, 28.24], [4.0, 1.35, 28.65], [1.3, 1.35, 28.61], [1.3, 3.96, 28.59], [4.0, 3.96, 28.65], [2.64, 0.01, 28.86], [2.62, 0.02, 30.57], [5.3, 7.95, 6.8], [0.01, 7.96, 8.49], [3.95, 6.6, 8.77], [1.35, 6.6, 8.76], [1.35, 9.31, 8.75], [3.94, 9.3, 8.75], [2.66, 5.3, 9.18], [5.3, 7.96, 10.81], [2.65, 5.3, 10.9], [0.0, 7.95, 12.57], [3.98, 6.63, 12.82], [1.33, 6.63, 12.82], [1.33, 9.28, 12.82], [3.98, 9.28, 12.82], [2.65, 5.3, 13.08], [0.0, 7.95, 14.73], [2.65, 5.3, 14.83], [0.0, 7.95, 16.49], [3.98, 6.63, 16.74], [1.33, 6.63, 16.74], [1.33, 9.28, 16.74], [3.98, 9.28, 16.74], [2.65, 5.3, 17.0], [0.0, 7.95, 18.65], [2.65, 5.3, 18.75], [0.0, 7.95, 20.41], [3.98, 6.63, 20.66], [1.33, 6.63, 20.66], [1.33, 9.28, 20.66], [3.98, 9.28, 20.66], [2.65, 5.3, 20.92], [0.0, 7.95, 22.57], [2.65, 5.3, 22.67], [0.0, 7.95, 24.33], [3.98, 6.63, 24.58], [1.33, 6.63, 24.58], [1.33, 9.28, 24.58], [3.98, 9.28, 24.58], [2.65, 5.3, 24.86], [5.29, 7.98, 26.52], [2.66, 5.3, 26.61], [5.3, 7.95, 28.24], [4.0, 6.65, 28.64], [1.31, 6.66, 28.59], [1.3, 9.26, 28.68], [3.99, 9.25, 28.68], [2.64, 5.3, 28.86], [2.6, 5.29, 30.57], [5.3, 13.26, 6.8], [0.01, 13.26, 8.49], [3.95, 11.9, 8.77], [1.35, 11.9, 8.76], [1.35, 14.61, 8.75], [3.94, 14.6, 8.75], [2.66, 10.61, 9.18], [5.3, 13.26, 10.81], [2.65, 10.6, 10.9], [0.0, 13.26, 12.57], [3.98, 11.93, 12.82], [1.33, 11.93, 12.82], [1.33, 14.58, 12.82], [3.98, 14.58, 12.82], [2.65, 10.6, 13.08], [0.0, 13.26, 14.73], [2.65, 10.6, 14.83], [0.0, 13.26, 16.49], [3.98, 11.93, 16.74], [1.33, 11.93, 16.74], [1.33, 14.58, 16.74], [3.98, 14.58, 16.74], [2.65, 10.6, 17.0], [0.0, 13.26, 18.65], [2.65, 10.6, 18.75], [0.0, 13.26, 20.41], [3.98, 11.93, 20.66], [1.33, 11.93, 20.66], [1.33, 14.58, 20.66], [3.98, 14.58, 20.66], [2.65, 10.6, 20.92], [0.0, 13.26, 22.57], [2.65, 10.6, 22.67], [0.0, 13.26, 24.33], [3.98, 11.93, 24.58], [1.33, 11.93, 24.58], [1.33, 14.58, 24.58], [3.98, 14.58, 24.58], [2.65, 10.6, 24.88], [5.3, 13.23, 26.51], [2.65, 10.61, 26.63], [5.3, 13.26, 28.23], [4.0, 11.96, 28.68], [1.31, 11.96, 28.68], [1.31, 14.56, 28.61], [4.0, 14.56, 28.64], [2.65, 10.61, 28.91], [2.7, 10.6, 30.63], [1.39, 8.88, 49.11], [2.87, 6.89, 48.57], [0.29, 4.9, 48.59], [4.48, 4.9, 48.05], [2.53, 6.89, 46.04], [4.13, 4.9, 45.45], [1.47, 6.89, 45.42], [0.42, 6.89, 44.8], [3.7, 8.93, 42.87], [0.01, 6.85, 42.22], [2.67, 4.86, 42.22], [1.63, 4.76, 41.57], [5.06, 6.94, 39.64], [1.37, 4.86, 38.99], [4.02, 6.85, 38.99], [2.98, 6.75, 38.34], [0.93, 8.8, 36.41], [2.55, 6.81, 35.76], [5.2, 4.82, 35.8], [4.15, 4.81, 35.17], [2.13, 6.79, 33.22], [3.9, 4.84, 32.6], [1.05, 6.89, 32.62], [-0.02, 6.99, 32.03], [1.39, 12.85, 49.11], [2.87, 10.87, 48.57], [0.29, 8.88, 48.59], [4.48, 8.88, 48.05], [2.53, 10.87, 46.04], [4.13, 8.88, 45.45], [1.47, 10.87, 45.42], [0.42, 10.87, 44.8], [3.7, 12.91, 42.87], [0.01, 10.83, 42.22], [2.67, 8.84, 42.22], [1.63, 8.74, 41.57], [5.06, 10.92, 39.64], [1.37, 8.84, 38.99], [4.02, 10.82, 38.99], [2.98, 10.73, 38.34], [0.93, 12.77, 36.41], [2.61, 10.78, 35.83], [5.2, 8.79, 35.75], [4.16, 8.77, 35.1], [2.05, 10.78, 33.42], [3.59, 8.85, 32.51], [0.95, 10.79, 32.86], [5.18, 10.81, 32.29], [1.39, 0.92, 49.11], [2.87, 14.84, 48.57], [0.29, 12.85, 48.59], [4.48, 12.86, 48.05], [2.53, 14.84, 46.04], [4.13, 12.86, 45.45], [1.47, 14.84, 45.42], [0.42, 14.84, 44.8], [3.7, 0.98, 42.87], [0.01, 14.8, 42.22], [2.67, 12.81, 42.22], [1.63, 12.71, 41.57], [5.06, 14.9, 39.64], [1.37, 12.81, 38.99], [4.02, 14.8, 38.99], [2.98, 14.7, 38.34], [0.96, 0.84, 36.42], [2.56, 14.75, 35.78], [5.2, 12.77, 35.74], [4.15, 12.78, 35.09], [2.09, 14.76, 33.28], [3.55, 12.71, 32.51], [1.01, 14.66, 32.69], [5.24, 14.56, 32.11], [1.39, 4.9, 49.11], [2.87, 2.91, 48.57], [0.29, 0.92, 48.59], [4.48, 0.92, 48.05], [2.53, 2.91, 46.04], [4.13, 0.93, 45.45], [1.47, 2.91, 45.42], [0.42, 2.91, 44.8], [3.7, 4.96, 42.87], [0.01, 2.87, 42.22], [2.67, 0.88, 42.22], [1.63, 0.78, 41.57], [5.06, 2.97, 39.64], [1.37, 0.88, 38.99], [4.02, 2.87, 38.99], [2.98, 2.77, 38.34], [0.96, 4.82, 36.42], [2.54, 2.83, 35.74], [5.2, 0.84, 35.79], [4.15, 0.84, 35.16], [2.22, 2.83, 33.13], [3.84, 0.8, 32.59], [1.15, 2.81, 32.52], [0.07, 2.79, 31.92]], "largest_force_eV_per_A": 0.078}, "notes_on_the_results": {"warnings": ["The slab of WO₃ carries a field, by which its levels are put 0.15 eV lower at the interface than in its middle. The values are less sure for that.", "WO₃'s bare levels, and so the dipole, are those of its partly filled plane, and may be far from a real surface's. So may the line-up, where the crystals hardly bond.", "In r²SCAN's narrower gaps the two crystals' bands overlap, so charge that passes between them may make the offsets too small."]}, "run_times": ["structure search with the learned potential PET-MAD and D3 (240 atoms): 1,403 s on 16 vCPUs (AMD EPYC).", "r²SCAN+rVV10 potentials and edges of a bulk crystal in our DFT code, 2 runs (4 to 8 atoms): 8 s each on 16 vCPUs (AMD EPYC, Intel Xeon).", "HSE06 band edges of a bulk crystal in our DFT code, 2 runs (4 to 8 atoms): 5 to 6 s each on 16 vCPUs (AMD EPYC).", "r²SCAN+rVV10 relaxation of a slab in our DFT code, 3 runs (96 to 240 atoms): 124 to 2,119 s each on 16 vCPUs (AMD EPYC, Intel Xeon).", "r²SCAN+rVV10 single point of a slab in our DFT code, 3 runs (96 to 240 atoms): 114 to 602 s each on 16 vCPUs (Intel Xeon)."]}